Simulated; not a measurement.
{"formula": "AlAsBr6", "space_group": "C2/m", "property": "orbital make-up of the electronic states", "method": {"name": "r²SCAN+rVV10, with Löwdin's projections of the states", "program": "our DFT code", "known_error": "In our tests on 61 crystals, our DFT code and VASP agreed within 0.05 eV on a centre and 1 point on a share nine times in ten, but another choice of orbitals often changes a share by 10 to 60% of itself, and typically moves a centre by 0.1 eV, or by 0.3 for an early metal's d and 0.7 for a metal's p."}, "notes": ["Our DFT code projects the states on free atoms' orbitals, made orthogonal by Löwdin's method, and our own script averages over energy, so counts and shares are approximate.", "A shell's centre is the mean energy of the middle 80% of its filled states, over all its element's atoms, and its marks are the means around their 10% and 90% points. Its count includes its share of the bonds, so a formally empty shell has one too.", "Energies are from the valence-band top, and states are counted down to −17 eV. A shell may have gaps between its marks, so its centre is a mean and needn't be a level. Weight in a distant band can pull a mark far out, and the centre too.", "The shares of the highest filled and the lowest empty state are means over any states that are degenerate with them. Those within 0.3 eV can differ, since a flatter band nearby can outweigh that state.", "The rest of the states lies in shells that aren't named, such as most elements' outer s, or in no orbital, as between the atoms.", "These states are calculated without spin–orbit coupling, which would split Br 4p.", "The remaining notes are on the crystal's structure and ground state.", "In a crystal of molecules, the gap in r²SCAN+rVV10 was typically 35 to 45% narrower than by G₀W₀ in our tests."], "caution": "The crystal's structure or ground state is in some doubt; see the notes after the results.", "structure": {"cell": {"a": 14.166, "b": 11.915, "c": 6.631, "beta": 113.87}, "sites": [["Al", "4i", 0.2015, 0, 0.3564], ["As", "4g", 0, 0.2048, 0], ["Br", "4i", 0.1506, 0, 0.9771], ["Br", "4i", 0.3738, 0, 0.5458], ["Br", "8j", 0.1097, 0.3295, 0.9317], ["Br", "8j", 0.1262, 0.1594, 0.4421]], "relaxed_in": "r²SCAN+rVV10", "starting_structure": "a guess, made by putting other elements into another crystal's structure, and relaxing or resizing it with learned potentials"}, "values": {"filled_shells": {"Al 3p": {"electrons_per_atom": 1.6, "centre_eV": null, "lower_mark_eV": null, "upper_mark_eV": -1.8}, "As 4s": {"electrons_per_atom": 1.9, "centre_eV": -9.33, "lower_mark_eV": -15.1, "upper_mark_eV": -0.8}, "As 4p": {"electrons_per_atom": 2.5, "centre_eV": null, "lower_mark_eV": null, "upper_mark_eV": -1.6}, "Br 4p": {"electrons_per_atom": 5.3, "centre_eV": -1.62, "lower_mark_eV": -3.9, "upper_mark_eV": -0.3}}, "shares_within_0.3_eV_of_the_valence_band_top_percent": {"Br 4p": 89, "As 4s": 6, "As 4p": 4, "Al 3p": 1, "the rest": 1}, "shares_within_0.3_eV_of_the_conduction_band_bottom_percent": {"As 4p": 57, "Br 4p": 33, "Al 3p": 3, "the rest": 6}, "shares_of_the_highest_filled_state_percent": {"Br 4p": 83, "As 4s": 9, "As 4p": 6, "Al 3p": 1, "the rest": 1}, "shares_of_the_lowest_empty_state_percent": {"As 4p": 57, "Br 4p": 28, "Al 3p": 8, "the rest": 7}}, "ground_state": {"method": "r²SCAN+rVV10", "program": "our DFT code", "energy_above_hull_meV_per_atom": 3, "magnetic_order": "none"}, "notes_on_the_results": {"notes": ["Part of Al 3p lies far down, among the s bands, which pull its lower mark down to −14.3 eV, and can pull its centre too, which comes out at −6.72 eV, so neither is given as a value.", "Part of As 4p lies far down, among the s bands, which pull its lower mark down to −11.6 eV, and can pull its centre too, which comes out at −4.02 eV, so neither is given as a value.", "The remaining notes are on the crystal's structure and ground state.", "Learned potentials relaxed some other structures of this formula and put them higher, and DFT didn't calculate them, so one may still be lower."]}, "run_times": {"this_property": ["Our DFT code, r²SCAN+rVV10 single point with density of states (16 atoms, 36 k-points, 441-point k-mesh for the density of states): 48 s on 16 vCPUs (Intel Xeon)."]}}